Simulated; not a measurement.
{"series": "Diffusion of Ge along the Σ5 (310)[001] symmetric tilt boundary of metals", "what_changes": "the host", "about": "These values are gathered from the members' own records, and the series may have further members that aren't given here. A pair of members is compared in the methods that have both. The methods disagree on it if two put it in opposite orders, each by more than any stated margin, and it's otherwise too close to tell if one is within that margin. Signs are counted likewise. A percentage is null where the mean size is within the margin. Agreement between methods doesn't show that they're right.", "quantities": [{"quantity": "activation energy in the easiest direction, in eV", "methods_and_checks": ["r²SCAN forms and saddles in the DFT code, from a learned potential's search, with the other methods as single points on those structures, scaled to their own lattices. They're at 0 K, with one defect in a small periodic cell. Each activation energy counts from the lowest state in its own cell, so a boundary that binds the mover can have a higher one than the crystal and still carry more. H, B, C, N and O were made to travel only as interstitials. This sort missed its lab check, of activation energies in metals. Differences between guests in one metal were off by 0.41 eV, or 148% of their measured size. Differences between metals' self-diffusion were off by 0.50 eV, or 54% of their measured size. Most guests' measurements are of the triple product, which includes segregation, and were compared with the route's top over the guest in the perfect crystal. The median of three of our higher-energy boundaries stood for a polycrystal. Each was taken in its easiest direction, though a real polycrystal needs the harder ones too."], "members": [{"member": "Cu (fcc)", "r²SCAN": 0.83, "PBEsol": 0.81, "RPBE": 0.7}, {"member": "Mo (bcc)", "r²SCAN": 2.43, "PBEsol": 2.18, "RPBE": 2.14}, {"member": "Rh (fcc)", "note": "For Ge as an interstitial, or on a site beside an interstitial Rh atom, at the boundary: its highest hop along [001] moves 6 atoms at once, by 8.1 Å in all, in a cell only 9.7 Å wide, so its barrier may depend on that width.", "r²SCAN": 1.43, "PBEsol": 1.54, "RPBE": 1.32}, {"member": "Ir (fcc)", "r²SCAN": 1.98, "PBEsol": 2.17, "RPBE": 1.86}, {"member": "Au (fcc)", "note": "This cell has three times the area of our usual one for this boundary, in which a defect can join its own image, so other movers' values in that one aren't strictly comparable.", "r²SCAN": 0.59, "PBEsol": 0.76, "RPBE": 0.53}], "agreement": {"margin": 0.05, "all methods": {"on_each_member's_sign": {"agree": 5, "disagree": 0}, "on_each_pair's_order": {"agree": 8, "disagree": 0, "too_close_to_tell": 2}}, "PBEsol against r²SCAN": {"on_each_member's_sign": {"agree": 5, "disagree": 0}, "on_each_pair's_order": {"agree": 8, "disagree": 0, "too_close_to_tell": 2}, "mean_difference": 0.04, "mean_absolute_difference_as_percent_of_the_mean_size": 10.2, "mean_absolute_difference_in_changes_between_members_as_percent_of_their_mean_size": 22.2}, "RPBE against r²SCAN": {"on_each_member's_sign": {"agree": 5, "disagree": 0}, "on_each_pair's_order": {"agree": 10, "disagree": 0}, "mean_difference": -0.142, "mean_absolute_difference_as_percent_of_the_mean_size": 9.8, "mean_absolute_difference_in_changes_between_members_as_percent_of_their_mean_size": 9.9}}}, {"quantity": "segregation energy of the lowest state, in eV (negative where it's bound)", "methods_and_checks": ["r²SCAN forms and saddles in the DFT code, from a learned potential's search, with the other methods as single points on those structures, scaled to their own lattices. They're at 0 K, with one defect in a small periodic cell. Each activation energy counts from the lowest state in its own cell, so a boundary that binds the mover can have a higher one than the crystal and still carry more. H, B, C, N and O were made to travel only as interstitials. This sort missed its lab check, of activation energies in metals. Differences between guests in one metal were off by 0.41 eV, or 148% of their measured size. Differences between metals' self-diffusion were off by 0.50 eV, or 54% of their measured size. Most guests' measurements are of the triple product, which includes segregation, and were compared with the route's top over the guest in the perfect crystal. The median of three of our higher-energy boundaries stood for a polycrystal. Each was taken in its easiest direction, though a real polycrystal needs the harder ones too."], "members": [{"member": "Cu (fcc)", "r²SCAN": -0.39, "PBEsol": -0.38, "RPBE": -0.32}, {"member": "Mo (bcc)", "r²SCAN": -0.63, "PBEsol": -0.54, "RPBE": -0.56}, {"member": "Rh (fcc)", "note": "For Ge as an interstitial, or on a site beside an interstitial Rh atom, at the boundary: its highest hop along [001] moves 6 atoms at once, by 8.1 Å in all, in a cell only 9.7 Å wide, so its barrier may depend on that width.", "r²SCAN": -0.61, "PBEsol": -0.67, "RPBE": -0.58}, {"member": "Ir (fcc)", "r²SCAN": -0.86, "PBEsol": -0.87, "RPBE": -0.79}, {"member": "Au (fcc)", "note": "This cell has three times the area of our usual one for this boundary, in which a defect can join its own image, so other movers' values in that one aren't strictly comparable.", "r²SCAN": -0.55, "PBEsol": -0.55, "RPBE": -0.39}], "agreement": {"margin": 0.05, "all methods": {"on_each_member's_sign": {"agree": 5, "disagree": 0}, "on_each_pair's_order": {"agree": 8, "disagree": 0, "too_close_to_tell": 2}}, "PBEsol against r²SCAN": {"on_each_member's_sign": {"agree": 5, "disagree": 0}, "on_each_pair's_order": {"agree": 8, "disagree": 0, "too_close_to_tell": 2}, "mean_difference": 0.006, "mean_absolute_difference_as_percent_of_the_mean_size": 5.6, "mean_absolute_difference_in_changes_between_members_as_percent_of_their_mean_size": 31.4}, "RPBE against r²SCAN": {"on_each_member's_sign": {"agree": 5, "disagree": 0}, "on_each_pair's_order": {"agree": 9, "disagree": 0, "too_close_to_tell": 1}, "mean_difference": 0.08, "mean_absolute_difference_as_percent_of_the_mean_size": 13.2, "mean_absolute_difference_in_changes_between_members_as_percent_of_their_mean_size": 25.5}}}, {"quantity": "activation energy in the easiest direction less the perfect crystal's, in eV", "methods_and_checks": ["r²SCAN forms and saddles in the DFT code, from a learned potential's search, with the other methods as single points on those structures, scaled to their own lattices. They're at 0 K, with one defect in a small periodic cell. Each activation energy counts from the lowest state in its own cell, so a boundary that binds the mover can have a higher one than the crystal and still carry more. H, B, C, N and O were made to travel only as interstitials. This sort missed its lab check, of activation energies in metals. Differences between guests in one metal were off by 0.41 eV, or 148% of their measured size. Differences between metals' self-diffusion were off by 0.50 eV, or 54% of their measured size. Most guests' measurements are of the triple product, which includes segregation, and were compared with the route's top over the guest in the perfect crystal. The median of three of our higher-energy boundaries stood for a polycrystal. Each was taken in its easiest direction, though a real polycrystal needs the harder ones too."], "members": [{"member": "Cu (fcc)", "r²SCAN": -0.92, "PBEsol": -1.07, "RPBE": -0.82}, {"member": "Mo (bcc)", "r²SCAN": -1.77, "PBEsol": -1.86, "RPBE": -1.62}, {"member": "Rh (fcc)", "note": "For Ge as an interstitial, or on a site beside an interstitial Rh atom, at the boundary: its highest hop along [001] moves 6 atoms at once, by 8.1 Å in all, in a cell only 9.7 Å wide, so its barrier may depend on that width.", "r²SCAN": -1.65, "PBEsol": -1.91, "RPBE": -1.54}, {"member": "Ir (fcc)", "r²SCAN": -1.52, "PBEsol": -1.7, "RPBE": -1.44}, {"member": "Au (fcc)", "note": "This cell has three times the area of our usual one for this boundary, in which a defect can join its own image, so other movers' values in that one aren't strictly comparable.", "r²SCAN": -0.07, "PBEsol": -0.26, "RPBE": -0.06}], "agreement": {"margin": 0.05, "all methods": {"on_each_member's_sign": {"agree": 5, "disagree": 0}, "on_each_pair's_order": {"agree": 9, "disagree": 0, "too_close_to_tell": 1}}, "PBEsol against r²SCAN": {"on_each_member's_sign": {"agree": 5, "disagree": 0}, "on_each_pair's_order": {"agree": 9, "disagree": 0, "too_close_to_tell": 1}, "mean_difference": -0.174, "mean_absolute_difference_as_percent_of_the_mean_size": 14.7, "mean_absolute_difference_in_changes_between_members_as_percent_of_their_mean_size": 9.2}, "RPBE against r²SCAN": {"on_each_member's_sign": {"agree": 5, "disagree": 0}, "on_each_pair's_order": {"agree": 10, "disagree": 0}, "mean_difference": 0.09, "mean_absolute_difference_as_percent_of_the_mean_size": 7.6, "mean_absolute_difference_in_changes_between_members_as_percent_of_their_mean_size": 7.5}}}, {"quantity": "activation energy of that mover's dilute flux in the easiest direction less the perfect crystal's, in eV (with the segregation energy counted)", "methods_and_checks": ["r²SCAN forms and saddles in the DFT code, from a learned potential's search, with the other methods as single points on those structures, scaled to their own lattices. They're at 0 K, with one defect in a small periodic cell. Each activation energy counts from the lowest state in its own cell, so a boundary that binds the mover can have a higher one than the crystal and still carry more. H, B, C, N and O were made to travel only as interstitials. This sort missed its lab check, of activation energies in metals. Differences between guests in one metal were off by 0.41 eV, or 148% of their measured size. Differences between metals' self-diffusion were off by 0.50 eV, or 54% of their measured size. Most guests' measurements are of the triple product, which includes segregation, and were compared with the route's top over the guest in the perfect crystal. The median of three of our higher-energy boundaries stood for a polycrystal. Each was taken in its easiest direction, though a real polycrystal needs the harder ones too."], "members": [{"member": "Cu (fcc)", "r²SCAN": -1.31, "PBEsol": -1.45, "RPBE": -1.14}, {"member": "Mo (bcc)", "r²SCAN": -2.39, "PBEsol": -2.4, "RPBE": -2.18}, {"member": "Rh (fcc)", "note": "For Ge as an interstitial, or on a site beside an interstitial Rh atom, at the boundary: its highest hop along [001] moves 6 atoms at once, by 8.1 Å in all, in a cell only 9.7 Å wide, so its barrier may depend on that width.", "r²SCAN": -2.26, "PBEsol": -2.57, "RPBE": -2.12}, {"member": "Ir (fcc)", "r²SCAN": -2.38, "PBEsol": -2.57, "RPBE": -2.23}, {"member": "Au (fcc)", "note": "This cell has three times the area of our usual one for this boundary, in which a defect can join its own image, so other movers' values in that one aren't strictly comparable.", "r²SCAN": -0.62, "PBEsol": -0.81, "RPBE": -0.45}], "agreement": {"margin": 0.05, "all methods": {"on_each_member's_sign": {"agree": 5, "disagree": 0}, "on_each_pair's_order": {"agree": 7, "disagree": 1, "too_close_to_tell": 2}}, "PBEsol against r²SCAN": {"on_each_member's_sign": {"agree": 5, "disagree": 0}, "on_each_pair's_order": {"agree": 7, "disagree": 1, "too_close_to_tell": 2}, "mean_difference": -0.168, "mean_absolute_difference_as_percent_of_the_mean_size": 9.4, "mean_absolute_difference_in_changes_between_members_as_percent_of_their_mean_size": 14.1}, "RPBE against r²SCAN": {"on_each_member's_sign": {"agree": 5, "disagree": 0}, "on_each_pair's_order": {"agree": 9, "disagree": 0, "too_close_to_tell": 1}, "mean_difference": 0.168, "mean_absolute_difference_as_percent_of_the_mean_size": 9.4, "mean_absolute_difference_in_changes_between_members_as_percent_of_their_mean_size": 3.5}}}]}